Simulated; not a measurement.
{"property": "energy of slip along a plane", "host": "Ir3Ta", "host_structure": "L1₂", "slip": "slip by 1/2[1 -1 0] on (1 1 1)", "series": ["The slip by 1/2[1 -1 0] on (1 1 1) in L1₂ crystals", "Slip in L1₂ Ir3Ta"], "definition": "It's the generalised stacking-fault energy: the excess over the perfect crystal, for each unit of area, as the crystal above a plane slips on that below. Its highest value is the unstable fault energy, and isn't a dislocation's Peierls barrier. On the straight path the atoms and the cell relax only along the normal. On the free path they also relax sideways, at right angles to the vector. No atom relaxes along the vector, and the plane keeps its smallest cell, so a lower route may exist. Where the plane has unlike gaps between its layers of atoms, the curve is for one of them, which the structure shows.", "method": "r²SCAN in our DFT code, with plane waves and PAW, in a leaning periodic cell of 40 atoms with no vacuum, and one slip plane in its 23 Å. The learned potential PET-MAD mapped 121 shifts, up to 1.0 Å to either side of the straight path. Its lowest route gave the free path's starts. The plane waves faded out smoothly about a cutoff of 570 eV, with Gaussian smearing of 0.2 eV, and energies are taken to zero width. It was relaxed on 6×6×1 k-points, and its energy is on 10×10×2. Our DFT code's search for lower electronic states ran on each final structure, on the coarser mesh, and included magnetic ones. PBEsol, RPBE and LDA repeated the highest points and the end as single points on r²SCAN's structures, at 330, 330 and 330 eV. The structures were scaled by 0.996 for PBEsol, 1.010 for RPBE and 0.991 for LDA, which brings the pure host to that functional's own volume. As one of a random few per cent, r²SCAN's single points were repeated in VASP 6.6.1, at 520 eV and from our DFT code's moments, on the coarser mesh and with our DFT code's change to the finer one added. There is no spin–orbit coupling, and no vibration or temperature. Neighbours are listed out to 3.36 Å, or to 1.22 times the nearest one's distance if that is more.", "known_errors": "The energy of slip hasn't been checked against measurements. Cells half as long again moved six curves' tops by 0.3% on average. A search on a wider grid, with about four times the points, found no lower unbroken path for any of 20 curves drawn at random.", "geometry_r2SCAN": {"vector_in_the_printed_cells_ang": [-1.379, 2.388, 0.0], "its_length_ang": 2.757, "gap_between_the_atomic_planes_ang": 2.251}, "straight_path": {"highest_energy_mJ_per_m2": {"r2SCAN": 1854, "PBEsol": 1861, "RPBE": 1654, "LDA": 1888, "r2SCAN in VASP": 1856}, "agreement": "The methods agree on the sign. They span 234, or 13% of their mean size.", "its_share_of_the_vector": 0.53, "steepest_slope_r2SCAN_GPa": 21.25, "curve_r2SCAN": {"share_of_the_vector": [0.1, 0.2, 0.3, 0.4, 0.5, 0.53, 0.6, 0.7, 0.8, 0.9, 1.0], "energy_mJ_per_m2": [270, 820, 1350, 1691, 1843, 1854, 1819, 1645, 1357, 1047, 905], "restoring_stress_GPa": [16.59, 21.06, 15.91, 8.55, 2.26, 0.41, -3.65, -8.52, -11.61, -9.36, 0.0], "expansion_along_the_normal_ang": [0.02, 0.07, 0.12, 0.16, 0.18, 0.18, 0.17, 0.15, 0.11, 0.06, 0.05], "shortest_distance_across_the_plane_ang": ["Ta–Ir 2.65", "Ta–Ir 2.61", "Ir–Ta 2.60", "Ir–Ta 2.59", "Ta–Ir 2.59", "Ir–Ta 2.60", "Ir–Ta 2.61", "Ir–Ir 2.63", "Ir–Ir 2.66", "Ir–Ir 2.71", "Ir–Ir 2.74"]}, "at_the_highest_point_r2SCAN": {"on_the_coarser_mesh_mJ_per_m2": 1798, "nearest_inequivalent_atoms": [{"element": "Ta", "height_ang": -3.35, "neighbours_ang": "1 Ir at 2.630, 2 Ir at 2.713, 6 Ir at 2.759, 2 Ir at 2.818, 1 Ir at 2.827", "bader_charge_e": 1.8}, {"element": "Ir", "height_ang": -1.26, "neighbours_ang": "1 Ir at 2.615, 1 Ta at 2.630, 2 Ir at 2.705, 2 Ta at 2.757, 4 Ir at 2.759, 1 Ir at 3.307, 1 Ta at 3.358", "bader_charge_e": -0.55}, {"element": "Ta", "height_ang": -1.23, "neighbours_ang": "1 Ir at 2.595, 3 Ir at 2.722, 6 Ir at 2.758, 1 Ta at 3.273, 1 Ir at 3.358", "bader_charge_e": 1.73}, {"element": "Ir", "height_ang": -1.15, "neighbours_ang": "1 Ta at 2.595, 1 Ta at 2.712, 4 Ir at 2.758, 2 Ta at 2.758, 2 Ir at 2.787, 1 Ir at 3.149, 1 Ir at 3.220", "bader_charge_e": -0.76}, {"element": "Ir", "height_ang": -1.15, "neighbours_ang": "1 Ir at 2.615, 1 Ta at 2.713, 4 Ir at 2.758, 2 Ta at 2.758, 2 Ir at 2.788, 1 Ir at 3.147, 1 Ir at 3.220", "bader_charge_e": -0.5}, {"element": "Ta", "height_ang": 1.31, "neighbours_ang": "1 Ir at 2.595, 3 Ir at 2.722, 6 Ir at 2.758, 1 Ta at 3.273, 1 Ir at 3.358", "bader_charge_e": 1.73}], "cell_ang": [[5.514, 0.0, 0.0], [2.757, 4.775, 0.0], [-0.731, -1.918, 22.69]], "atoms_ang": ["Ir 4.136 3.980 1.114", "Ir 5.514 1.592 1.114", "Ir 6.893 3.980 1.113", "Ta 2.757 1.592 1.107", "Ir 4.136 0.796 3.361", "Ir 2.757 3.184 3.361", "Ir 1.379 0.796 3.367", "Ta 5.514 3.184 3.385", "Ir 6.893 2.388 5.618", "Ir 2.757 0.000 5.620", "Ir 4.136 2.388 5.608", "Ta 5.514 0.000 5.598", "Ir 4.136 3.980 7.851", "Ir 5.514 1.592 7.851", "Ir 6.893 3.980 7.854", "Ta 2.757 1.592 7.944", "Ir 4.136 0.796 10.140", "Ir 2.757 3.184 10.141", "Ir 1.379 0.796 10.038", "Ta 5.514 3.184 10.059", "Ir 6.162 3.653 12.528", "Ir 2.026 1.265 12.527", "Ir 3.405 3.653 12.630", "Ta 4.784 1.265 12.608", "Ir 0.648 0.470 14.817", "Ir 4.784 2.857 14.816", "Ir 3.405 0.470 14.814", "Ta 2.026 2.857 14.724", "Ir 3.405 2.061 17.050", "Ir 4.784 -0.326 17.048", "Ir 6.162 2.061 17.060", "Ta 2.026 -0.326 17.070", "Ir 3.405 -1.122 19.307", "Ir 2.026 1.265 19.307", "Ir 0.648 -1.122 19.301", "Ta 4.784 1.265 19.283", "Ir 0.648 0.470 21.554", "Ir 4.784 2.857 21.554", "Ir 3.405 0.470 21.555", "Ta 2.026 2.857 21.561"]}}, "free_path": {"highest_energy_mJ_per_m2": {"r2SCAN": 1480, "PBEsol": 1450, "RPBE": 1311, "LDA": 1478, "r2SCAN in VASP": 1481}, "agreement": "The methods agree on the sign. They span 170, or 12% of their mean size.", "its_share_of_the_vector": 0.7, "curve_r2SCAN": {"share_of_the_vector": [0.1, 0.2, 0.3, 0.4, 0.5, 0.6, 0.7, 0.8, 0.9, 1.0], "energy_mJ_per_m2": [263, 736, 1005, 957, 967, 1258, 1480, 1338, 1005, 824], "restoring_stress_GPa": [15.63, 15.74, 1.67, -3.4, 5.98, 12.29, 1.73, -10.43, -11.37, 0.0], "expansion_along_the_normal_ang": [0.02, 0.05, 0.06, 0.02, 0.0, 0.05, 0.1, 0.1, 0.06, 0.04], "move_to_the_side_ang": [-0.04, -0.17, -0.45, -0.66, -0.73, -0.63, -0.36, -0.07, 0.07, 0.11], "shortest_distance_across_the_plane_ang": ["Ta–Ir 2.67", "Ta–Ir 2.67", "Ir–Ir 2.72", "Ir–Ir 2.70", "Ir–Ir 2.72", "Ir–Ir 2.67", "Ir–Ir 2.71", "Ir–Ir 2.68", "Ta–Ir 2.67", "Ir–Ta 2.76"]}, "at_the_highest_point_r2SCAN": {"on_the_coarser_mesh_mJ_per_m2": 1417, "nearest_inequivalent_atoms": [{"element": "Ta", "height_ang": -1.23, "neighbours_ang": "1 Ir at 2.664, 2 Ir at 2.705, 1 Ir at 2.714, 1 Ir at 2.740, 1 Ir at 2.749, 2 Ir at 2.758, 1 Ir at 2.777, 1 Ir at 2.805, 1 Ta at 2.970", "bader_charge_e": 1.68}, {"element": "Ir", "height_ang": -1.18, "neighbours_ang": "1 Ta at 2.671, 1 Ir at 2.715, 3 Ir at 2.727, 1 Ir at 2.752, 2 Ta at 2.758, 1 Ir at 2.764, 1 Ir at 2.791, 1 Ir at 2.834", "bader_charge_e": -0.54}, {"element": "Ir", "height_ang": -1.14, "neighbours_ang": "1 Ta at 2.688, 1 Ir at 2.724, 1 Ta at 2.740, 1 Ta at 2.749, 3 Ir at 2.756, 1 Ir at 2.762, 1 Ta at 2.777, 1 Ir at 2.791, 1 Ir at 2.803, 1 Ir at 3.266", "bader_charge_e": -0.7}, {"element": "Ir", "height_ang": -1.11, "neighbours_ang": "1 Ta at 2.705, 1 Ta at 2.714, 2 Ir at 2.717, 1 Ir at 2.752, 2 Ir at 2.757, 1 Ir at 2.764, 1 Ir at 2.780, 1 Ir at 2.797, 1 Ta at 2.805, 1 Ir at 3.266", "bader_charge_e": -0.51}, {"element": "Ir", "height_ang": 1.19, "neighbours_ang": "1 Ta at 2.705, 1 Ta at 2.714, 2 Ir at 2.717, 1 Ir at 2.752, 2 Ir at 2.757, 1 Ir at 2.764, 1 Ir at 2.780, 1 Ir at 2.797, 1 Ta at 2.805, 1 Ir at 3.266", "bader_charge_e": -0.51}, {"element": "Ir", "height_ang": 1.23, "neighbours_ang": "1 Ta at 2.688, 1 Ir at 2.724, 1 Ta at 2.740, 1 Ta at 2.749, 3 Ir at 2.756, 1 Ir at 2.762, 1 Ta at 2.777, 1 Ir at 2.791, 1 Ir at 2.803, 1 Ir at 3.266", "bader_charge_e": -0.7}], "cell_ang": [[5.514, 0.0, 0.0], [2.757, 4.775, 0.0], [-0.657, -1.334, 22.612]], "atoms_ang": ["Ir 4.149 3.987 1.132", "Ir 5.526 1.599 1.133", "Ir 6.904 3.986 1.132", "Ta 2.769 1.599 1.122", "Ir 4.146 0.802 3.382", "Ir 2.767 3.189 3.378", "Ir 1.391 0.803 3.384", "Ta 5.524 3.189 3.405", "Ir 6.903 2.393 5.631", "Ir 2.771 0.008 5.642", "Ir 4.144 2.392 5.633", "Ta 5.526 0.007 5.606", "Ir 4.139 3.981 7.870", "Ir 5.520 1.595 7.870", "Ir 6.900 3.984 7.879", "Ta 2.769 1.599 7.969", "Ir 4.157 0.808 10.130", "Ir 2.751 3.180 10.163", "Ir 1.366 0.789 10.092", "Ta 5.554 3.206 10.043", "Ir 3.483 -0.536 12.496", "Ir 2.132 1.868 12.463", "Ir 0.760 -0.516 12.534", "Ta 4.844 1.841 12.584", "Ir 0.744 1.066 14.756", "Ir 4.877 3.453 14.756", "Ir 3.497 1.064 14.747", "Ta 2.114 3.449 14.658", "Ir 3.495 2.654 16.996", "Ir 4.869 0.264 16.985", "Ir 6.254 2.655 16.994", "Ta 2.114 0.266 17.021", "Ir 3.494 -0.529 19.245", "Ir 2.116 1.858 19.248", "Ir 0.735 -0.531 19.243", "Ta 4.873 1.858 19.221", "Ir 0.734 1.061 21.495", "Ir 4.871 3.449 21.493", "Ir 3.493 1.062 21.494", "Ta 2.114 3.449 21.505"]}}, "energy_at_the_straight_path's_end_mJ_per_m2": {"r2SCAN": 905, "PBEsol": 875, "RPBE": 800, "LDA": 889, "r2SCAN in VASP": 907}, "perfect_crystal_r2SCAN": {"space_group": "Pm-3m (221)", "unstrained_cell_to_which_the_indices_refer": {"a_ang": 3.899, "b_ang": 3.899, "c_ang": 3.899, "alpha": 90.0, "beta": 90.0, "gamma": 90.0}, "bulk_modulus_at_fixed_shape_and_sites_GPa": 349, "atoms": [{"element": "Ir", "neighbours_ang": "8 Ir at 2.757, 4 Ta at 2.757", "bader_charge_e": -0.6}, {"element": "Ta", "neighbours_ang": "12 Ir at 2.757", "bader_charge_e": 1.8}]}, "run_times": ["r²SCAN relaxation of the perfect crystal, in our DFT code (4 atoms): 40 s on 8 vCPUs (AMD EPYC).", "a search of paths of slip on the learned potential PET-MAD (24 atoms): 52 s on 16 vCPUs (AMD EPYC).", "r²SCAN single points of the perfect crystal, in our DFT code (40 atoms): 1,542 s on 8 vCPUs (AMD EPYC 9755).", "r²SCAN relaxations and single points along a slip, in our DFT code, 22 runs (40 atoms): 285 to 1,641 s each on 16 vCPUs (AMD EPYC, AMD EPYC 9755, Intel Xeon, Intel Xeon 6975P-C, Intel Xeon Platinum 8488C).", "PBEsol search for the perfect crystal's volume, in our DFT code (4 atoms): 6 s on 8 vCPUs (AMD EPYC).", "PBEsol single points on r²SCAN's structures, in our DFT code (40 atoms): 1,187 s on 16 vCPUs (Intel Xeon Platinum 8259CL).", "RPBE search for the perfect crystal's volume, in our DFT code (4 atoms): 7 s on 8 vCPUs (AMD EPYC).", "RPBE single points on r²SCAN's structures, in our DFT code (40 atoms): 2,175 s on 16 vCPUs (Intel Xeon).", "LDA search for the perfect crystal's volume, in our DFT code (4 atoms): 5 s on 8 vCPUs (AMD EPYC).", "LDA single points on r²SCAN's structures, in our DFT code (40 atoms): 429 s on 16 vCPUs (AMD EPYC)."]}